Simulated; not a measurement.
{"material": "Fd-3m Mg₂GeO₄(111) on Pbcn CaNb₂O₆(100)", "family": "junctions of semiconductors and insulators", "design": {"substrate": "CaNb2O6", "film": "Mg2GeO4", "fit": 1}, "method": "One abrupt interface between two stoichiometric slabs in vacuum, at 0 K, with the film strained to the substrate. Indices are on the axes of each space group's standard setting. Each crystal was relaxed beforehand in r²SCAN+rVV10 in VASP. The learned potential PET-MAD ranked its faces and endings, and with D3 chose the arrangement, and but for magnetic metals and some other magnets set the film's thinning and inner displacements and each slab's far face, which DFT holds as they are. r²SCAN+rVV10 in our DFT code (PAW, 480 eV, dipole correction) relaxed up to 6 Å on each side of the interface, and the same atoms of each slab alone, for up to three pairs of endings. The values are those of the pair with the highest work of separation less the cost of its two cuts, which is the potential's less what the bare slabs gain in DFT. Band edges are those of the unstrained bulk crystals in HSE06, plus any spin–orbit shift from r²SCAN in VASP, lined up by the atoms' potentials in each slab's middle, and followed to the interface along any field there.", "check_against_measurements": {"summary": "The valence offsets were compared with published measurements on 103 pairs, whatever face was measured, and the conduction offsets on 40, many of them derived from measured gaps. They were 0.91 and 0.93 eV off (root mean square). Half of the valence offsets were within 0.38 eV, but 19 missed by over 1 eV, and the worst by 3.9 eV. Sorted afterwards, those with a face that is said to be made neutral by a partly filled plane, or with a warning of a field, did no better than predicting no change, and those with a gap of over 6 eV were about 1.2 eV off. The work and the dipole are unchecked. About a fifth of the library was added after this comparison: most of its magnets, ordered alloys and semimetals, every crystal of over 24 atoms, and those with Pr, Nd or a noble gas.", "properties": {"valence offset": {"bar": "missed, with a mean error in a change of 0.92 eV, against a bar of 0.35 and 1.76 for predicting no change", "least_change_taken_as_resolved": "0.95 eV"}, "conduction offset": {"bar": "missed, with a mean error in a change of 0.70 eV, against a bar of 0.35 and 1.42 for predicting no change", "least_change_taken_as_resolved": "0.95 eV"}}}, "known_limit": "Our DFT code often warns that a k-mesh, which is shifted off Γ, lacks the crystal's symmetry. For 107 bulk crystals with that warning, the HSE06 gaps were within 0.1 eV of VASP's. Its effect on the slabs is untested.", "warnings": ["Only those faces of CaNb₂O₆ that have small cells were tried, so it may have one of lower energy.", "Nothing tests how far the two crystals would react in time, or whether this interface could be grown. Other faces, endings or oxygen contents can give very different values."], "caution": "Some of these results are doubtful; see the notes after them.", "substrate": {"formula": "CaNb2O6", "space_group": "Pbcn", "lattice_lengths_A": [14.981, 5.737, 5.206], "face": "(100)", "cells_in_the_ending": 1, "outer_planes_before_relaxing": "Ca, O₄ at 1.4 Å, Nb₂ at 2.5 Å (the cut goes through a plane of Ca₂, and leaves it partly filled, with Ca)", "on_the_relaxed_bare_face": "each element's outermost atom lies at a depth of 0.0 Å for Ca, 0.8 Å for O and 2.0 Å for Nb", "hse06_gap_eV": 5.28, "r2scan_rvv10_gap_without_spin_orbit_coupling_eV": 4.18, "spin_orbit_coupling_included": true, "bare_ionisation_energy_eV": 4.62, "bare_electron_affinity_eV": -0.66}, "film": {"formula": "Mg2GeO4", "space_group": "Fd-3m", "lattice_lengths_A": [8.221, 8.221, 8.221], "face": "(111)", "cells_in_the_ending": 2, "outer_planes_before_relaxing": "Mg₃, O₈ at 1.2 Å, Ge₂ at 1.8 Å, Mg₂ at 2.4 Å", "on_the_relaxed_bare_face": "each element's outermost atom lies at a depth of 0.0 Å for Mg, 0.3 Å for O and 1.1 Å for Ge", "note": "The lattice lengths are the unstrained crystal's, and the bare levels the strained film's.", "hse06_gap_eV": 5.25, "r2scan_rvv10_gap_without_spin_orbit_coupling_eV": 4.12, "spin_orbit_coupling_included": true, "bare_ionisation_energy_eV": 6.63, "bare_electron_affinity_eV": 1.38}, "fit": "2 cells of Mg₂GeO₄(111) on 2 of CaNb₂O₆(100), with [1-10] along [010], in 59.7 Å² and 220 atoms; the film is strained by +3.4% and −1.3% in the plane and −0.4% along its normal", "values": {"valence_offset_eV": 1.14, "conduction_offset_eV": 1.11, "work_of_separation_J_per_m2": 2.6, "shortest_distance_across_A": 2.0, "interface_dipole_eV": 3.15, "alignment": "staggered (type II), with the lower conduction edge in CaNb₂O₆ and the higher valence edge in Mg₂GeO₄"}, "standard_errors": {}, "definitions": {"valence_offset_eV": "The film's valence edge less the substrate's.", "conduction_offset_eV": "The film's conduction edge less the substrate's.", "work_of_separation_J_per_m2": "The energy to part the interface into two relaxed slabs, with the film still strained.", "shortest_distance_across_A": "The shortest distance between an atom of the substrate and one of the film.", "interface_dipole_eV": "How far joining raises the film's levels against the substrate's, from where a common vacuum level puts them."}, "search": ["the learned potential PET-MAD, with D3's dispersion, relaxed 96 placings of 3 pairs of endings, and has a work of separation of 2.67 J/m² for this one", "CaNb₂O₆ ends, before relaxing and in one cell of its face, in Ca, O₄ at 1.4 Å, Nb₂ at 2.5 Å (the cut goes through a plane of Ca₂, and leaves it partly filled, with Ca)", "Mg₂GeO₄(111) is made neutral by a partly filled outer plane, and ends, before relaxing and in 2 cells of its face, in Mg₃, O₈ at 1.2 Å, Ge₂ at 1.8 Å, Mg₂ at 2.4 Å"], "other_endings": [], "bonding": "shortest distance across 2.00 Å (Mg–O, the film's atom first); contacts within 1.17 times their covalent radii and 0.7 Å of both atoms' shortest: Mg–O 8.4 per nm² at 2.00–2.23 Å, O–Ca 10.0 per nm² at 2.16–2.38 Å, Ge–Ca 1.7 per nm² at 2.88 Å", "structure": {"cell_A": [[0.0, 5.737, 0.0], [-10.413, 0.0, 0.0], [0.0, 0.0, 53.76]], "symbols": "Ca O O O O Nb Nb O O O O Nb Nb O O O O Ca Ca O O O O Nb Nb O O O O Nb Nb O O O O Ca Ca O O O O Nb Nb O O O O Nb Nb O O O O Ca Ca O O O O Nb Nb O O O O Nb Nb O O O O Ca Ca O O O O Nb Nb O O O O Nb Nb O O O O Ca Ca O O O O Nb Nb O O O O Nb Nb O O O O Ca Mg Mg Mg O O O O O O O O Ge Ge Mg Mg Ge Ge O O O O O O O O Mg Mg Mg Mg Mg Mg O O O O O O O O Ge Ge Mg Mg Ge Ge O O O O O O O O Mg Mg Mg Mg Mg Mg O O O O O O O O Ge Ge Mg Mg Ge Ge O O O O O O O O Mg Mg Mg Mg Mg Mg O O O O O O O O Ge Ge Mg Mg Ge Ge O O O O O O O O Mg Mg Mg", "substrate_atoms": 108, "positions_from_the_learned_potential_A": [[-1.23, 4.19, 6.58], [-2.04, 2.34, 7.36], [-4.62, 3.45, 7.5], [-0.14, 0.3, 7.57], [-2.66, 5.35, 7.67], [-1.56, 1.12, 8.56], [-4.16, 4.71, 8.67], [-3.27, 0.84, 9.75], [-0.65, 4.96, 9.8], [-0.65, 2.09, 9.98], [-3.25, 3.67, 10.02], [-4.17, 1.8, 11.17], [-1.56, 3.94, 11.17], [-2.66, 2.48, 12.16], [-0.06, 3.26, 12.16], [-4.72, 0.54, 12.31], [-2.11, 5.2, 12.31], [-1.3, 1.29, 13.64], [-3.9, 4.45, 13.64], [-0.49, 5.2, 14.97], [-3.09, 0.54, 14.97], [-2.54, 3.26, 15.12], [-5.15, 2.48, 15.12], [-1.04, 3.94, 16.11], [-3.64, 1.79, 16.11], [-4.56, 3.66, 17.27], [-1.96, 2.08, 17.27], [-1.96, 4.95, 17.49], [-4.56, 0.79, 17.49], [-3.64, 4.66, 18.66], [-1.04, 1.07, 18.66], [-5.15, 5.35, 19.65], [-2.54, 0.39, 19.65], [-3.09, 3.41, 19.8], [-0.49, 2.33, 19.8], [-3.9, 1.58, 21.13], [-1.3, 4.16, 21.13], [-2.11, 2.33, 22.46], [-4.72, 3.41, 22.46], [-0.06, 0.39, 22.61], [-2.66, 5.35, 22.61], [-1.59, 1.06, 23.58], [-4.18, 4.65, 23.61], [-3.28, 0.8, 24.78], [-0.63, 4.99, 24.74], [-0.67, 2.1, 24.96], [-3.26, 3.65, 24.99], [-4.16, 1.81, 26.19], [-1.57, 4.01, 26.13], [-2.66, 2.54, 27.22], [-0.03, 3.38, 27.06], [-4.77, 0.62, 27.37], [-2.07, 5.31, 27.2], [-3.76, 4.47, 28.54], [-6.43, 4.19, 6.58], [-7.25, 2.34, 7.36], [-9.83, 3.45, 7.5], [-5.35, 0.3, 7.57], [-7.86, 5.35, 7.67], [-6.76, 1.12, 8.56], [-9.36, 4.71, 8.67], [-8.48, 0.84, 9.75], [-5.86, 4.96, 9.8], [-5.86, 2.09, 9.98], [-8.46, 3.67, 10.02], [-9.38, 1.8, 11.17], [-6.77, 3.94, 11.17], [-7.87, 2.48, 12.16], [-5.27, 3.26, 12.16], [-9.92, 0.54, 12.31], [-7.32, 5.2, 12.31], [-6.51, 1.29, 13.64], [-9.11, 4.45, 13.64], [-5.7, 5.2, 14.97], [-8.3, 0.54, 14.97], [-7.75, 3.26, 15.12], [-10.35, 2.48, 15.12], [-6.25, 3.94, 16.11], [-8.85, 1.79, 16.11], [-9.77, 3.66, 17.27], [-7.16, 2.08, 17.27], [-7.16, 4.95, 17.49], [-9.77, 0.79, 17.49], [-8.85, 4.66, 18.66], [-6.25, 1.07, 18.66], [-10.35, 5.35, 19.65], [-7.75, 0.39, 19.65], [-8.3, 3.41, 19.8], [-5.7, 2.33, 19.8], [-9.11, 1.58, 21.13], [-6.51, 4.16, 21.13], [-7.32, 2.33, 22.46], [-9.92, 3.41, 22.46], [-5.27, 0.39, 22.61], [-7.87, 5.35, 22.61], [-6.75, 1.07, 23.59], [-9.38, 4.67, 23.58], [-8.46, 0.79, 24.76], [-5.89, 4.91, 24.74], [-5.87, 2.05, 25.02], [-8.48, 3.63, 25.0], [-9.39, 1.9, 26.01], [-6.74, 3.9, 26.18], [-7.91, 2.52, 27.23], [-5.18, 3.36, 27.05], [-9.86, 0.78, 27.36], [-7.23, 5.24, 27.28], [-9.14, 4.66, 28.37], [-5.31, 5.24, 47.17], [-8.08, 3.59, 47.18], [-0.55, 2.59, 47.1], [-9.67, 3.71, 46.33], [-4.66, 0.92, 46.21], [-7.23, 2.03, 46.75], [-4.46, 3.61, 46.76], [-7.23, 5.21, 47.06], [-1.76, 4.3, 46.76], [-9.83, 0.9, 46.78], [-2.14, 1.72, 46.62], [-2.89, 3.2, 46.04], [-8.21, 0.69, 46.14], [-5.7, 2.57, 45.74], [-1.18, 0.18, 45.77], [-9.77, 3.45, 44.59], [-4.51, 0.42, 44.54], [-5.45, 4.7, 44.24], [-8.07, 3.36, 44.16], [-5.45, 1.83, 43.98], [-0.27, 1.99, 44.22], [-2.8, 0.39, 44.19], [-0.31, 4.88, 44.17], [-2.94, 3.28, 44.24], [-8.1, 0.5, 44.37], [-1.98, 4.76, 43.02], [-4.63, 3.34, 42.98], [-1.98, 1.89, 43.08], [-7.22, 1.95, 43.02], [-9.84, 0.53, 43.05], [-7.16, 4.78, 43.12], [-6.35, 3.35, 41.85], [-1.14, 0.48, 41.85], [-3.76, 1.91, 41.84], [-1.11, 3.35, 41.83], [-3.75, 4.77, 41.84], [-8.96, 4.78, 41.84], [-6.32, 0.49, 41.83], [-8.95, 1.9, 41.84], [-9.83, 3.34, 41.24], [-4.62, 0.48, 41.24], [-2.88, 3.35, 40.65], [-8.09, 0.48, 40.65], [-6.35, 3.35, 40.06], [-1.14, 0.48, 40.06], [-2.0, 4.78, 39.46], [-4.65, 3.34, 39.48], [-2.02, 1.92, 39.47], [-7.21, 1.91, 39.46], [-9.86, 0.47, 39.48], [-7.22, 4.79, 39.47], [-9.83, 3.34, 39.46], [-4.62, 0.47, 39.46], [-8.96, 4.78, 38.29], [-1.15, 3.35, 38.29], [-8.95, 1.91, 38.29], [-3.75, 1.91, 38.29], [-6.35, 0.48, 38.29], [-3.75, 4.78, 38.29], [-2.88, 3.35, 37.12], [-8.08, 0.48, 37.12], [-0.28, 1.91, 37.11], [-8.05, 3.35, 37.1], [-0.27, 4.77, 37.11], [-5.49, 4.78, 37.11], [-2.85, 0.49, 37.1], [-5.48, 1.9, 37.11], [-6.36, 3.34, 36.52], [-1.15, 0.48, 36.52], [-9.82, 3.35, 35.93], [-4.62, 0.48, 35.93], [-2.87, 3.35, 35.33], [-8.08, 0.48, 35.33], [-8.95, 4.78, 34.74], [-1.18, 3.34, 34.75], [-8.96, 1.92, 34.74], [-3.74, 1.91, 34.74], [-6.39, 0.47, 34.75], [-3.75, 4.79, 34.74], [-6.36, 3.34, 34.73], [-1.15, 0.47, 34.73], [-5.51, 4.78, 33.51], [-8.08, 3.34, 33.52], [-5.51, 1.94, 33.53], [-0.3, 1.88, 33.57], [-2.87, 0.48, 33.56], [-0.29, 4.8, 33.58], [-9.87, 3.33, 32.51], [-4.6, 0.51, 32.45], [-7.23, 1.91, 32.31], [-4.62, 3.36, 32.36], [-7.23, 4.76, 32.29], [-2.0, 4.77, 32.41], [-9.79, 0.47, 32.31], [-1.99, 1.88, 32.38], [-2.9, 3.33, 31.85], [-8.09, 0.48, 31.71], [-6.45, 3.42, 30.86], [-1.19, 0.36, 31.07], [-10.04, 3.35, 30.78], [-4.59, 0.64, 30.7], [-5.46, 5.0, 29.94], [-8.42, 3.24, 30.02], [-5.51, 1.92, 29.93], [-0.33, 1.91, 29.96], [-2.97, 0.48, 29.99], [-0.31, 4.71, 30.0], [-2.86, 3.28, 30.13], [-8.06, 0.43, 29.91], [-2.07, 1.92, 29.0], [-9.05, 1.76, 28.91], [-6.37, 0.61, 28.72]], "relaxed_positions_A": [[-1.23, 4.19, 6.58], [-2.04, 2.34, 7.36], [-4.62, 3.45, 7.5], [-0.14, 0.3, 7.57], [-2.66, 5.35, 7.67], [-1.56, 1.12, 8.56], [-4.16, 4.71, 8.67], [-3.27, 0.84, 9.75], [-0.65, 4.96, 9.8], [-0.65, 2.09, 9.98], [-3.25, 3.67, 10.02], [-4.17, 1.8, 11.17], [-1.56, 3.94, 11.17], [-2.66, 2.48, 12.16], [-0.06, 3.26, 12.16], [-4.72, 0.54, 12.31], [-2.11, 5.2, 12.31], [-1.3, 1.29, 13.64], [-3.9, 4.45, 13.64], [-0.49, 5.2, 14.97], [-3.09, 0.54, 14.97], [-2.54, 3.26, 15.12], [-5.15, 2.48, 15.12], [-1.04, 3.94, 16.11], [-3.64, 1.79, 16.11], [-4.56, 3.66, 17.27], [-1.96, 2.08, 17.27], [-1.96, 4.95, 17.49], [-4.56, 0.79, 17.49], [-3.64, 4.66, 18.66], [-1.04, 1.07, 18.66], [-5.15, 5.35, 19.65], [-2.54, 0.39, 19.65], [-3.09, 3.41, 19.8], [-0.49, 2.33, 19.8], [-3.9, 1.58, 21.13], [-1.3, 4.16, 21.13], [-2.11, 2.33, 22.46], [-4.72, 3.41, 22.46], [-0.06, 0.39, 22.61], [-2.66, 5.35, 22.61], [-1.59, 1.06, 23.59], [-4.18, 4.65, 23.62], [-3.27, 0.8, 24.78], [-0.63, 4.98, 24.74], [-0.65, 2.09, 24.96], [-3.25, 3.65, 24.98], [-4.15, 1.81, 26.2], [-1.56, 4.0, 26.14], [-2.64, 2.52, 27.22], [0.0, 3.4, 27.04], [-4.77, 0.62, 27.37], [-2.09, 5.3, 27.2], [-3.76, 4.46, 28.59], [-6.43, 4.19, 6.58], [-7.25, 2.34, 7.36], [-9.83, 3.45, 7.5], [-5.35, 0.3, 7.57], [-7.86, 5.35, 7.67], [-6.76, 1.12, 8.56], [-9.36, 4.71, 8.67], [-8.48, 0.84, 9.75], [-5.86, 4.96, 9.8], [-5.86, 2.09, 9.98], [-8.46, 3.67, 10.02], [-9.38, 1.8, 11.17], [-6.77, 3.94, 11.17], [-7.87, 2.48, 12.16], [-5.27, 3.26, 12.16], [-9.92, 0.54, 12.31], [-7.32, 5.2, 12.31], [-6.51, 1.29, 13.64], [-9.11, 4.45, 13.64], [-5.7, 5.2, 14.97], [-8.3, 0.54, 14.97], [-7.75, 3.26, 15.12], [-10.35, 2.48, 15.12], [-6.25, 3.94, 16.11], [-8.85, 1.79, 16.11], [-9.77, 3.66, 17.27], [-7.16, 2.08, 17.27], [-7.16, 4.95, 17.49], [-9.77, 0.79, 17.49], [-8.85, 4.66, 18.66], [-6.25, 1.07, 18.66], [-10.35, 5.35, 19.65], [-7.75, 0.39, 19.65], [-8.3, 3.41, 19.8], [-5.7, 2.33, 19.8], [-9.11, 1.58, 21.13], [-6.51, 4.16, 21.13], [-7.32, 2.33, 22.46], [-9.92, 3.41, 22.46], [-5.27, 0.39, 22.61], [-7.87, 5.35, 22.61], [-6.76, 1.07, 23.6], [-9.38, 4.67, 23.59], [-8.46, 0.79, 24.76], [-5.88, 4.91, 24.74], [-5.86, 2.05, 25.02], [-8.46, 3.63, 24.99], [-9.39, 1.9, 26.03], [-6.74, 3.9, 26.18], [-7.88, 2.5, 27.22], [-5.16, 3.37, 27.04], [-9.86, 0.79, 27.37], [-7.24, 5.24, 27.28], [-9.14, 4.67, 28.43], [-5.32, 5.24, 47.2], [-8.09, 3.59, 47.21], [-0.56, 2.59, 47.13], [-9.68, 3.7, 46.36], [-4.67, 0.91, 46.24], [-7.24, 2.03, 46.78], [-4.47, 3.61, 46.79], [-7.24, 5.2, 47.09], [-1.77, 4.3, 46.79], [-9.83, 0.89, 46.81], [-2.15, 1.71, 46.65], [-2.9, 3.19, 46.07], [-8.22, 0.68, 46.17], [-5.71, 2.56, 45.77], [-1.19, 0.17, 45.8], [-9.78, 3.44, 44.61], [-4.52, 0.41, 44.57], [-5.46, 4.69, 44.27], [-8.08, 3.35, 44.19], [-5.46, 1.83, 44.01], [-0.28, 1.98, 44.25], [-2.8, 0.39, 44.22], [-0.32, 4.87, 44.2], [-2.95, 3.28, 44.27], [-8.1, 0.49, 44.4], [-1.99, 4.76, 43.04], [-4.64, 3.33, 43.01], [-1.99, 1.88, 43.11], [-7.23, 1.94, 43.05], [-9.85, 0.52, 43.08], [-7.17, 4.78, 43.15], [-6.36, 3.34, 41.88], [-1.15, 0.48, 41.88], [-3.76, 1.91, 41.87], [-1.12, 3.35, 41.85], [-3.75, 4.77, 41.87], [-8.97, 4.78, 41.87], [-6.33, 0.48, 41.85], [-8.96, 1.9, 41.87], [-9.84, 3.34, 41.27], [-4.63, 0.47, 41.27], [-2.89, 3.34, 40.68], [-8.1, 0.47, 40.68], [-6.35, 3.34, 40.09], [-1.15, 0.48, 40.09], [-2.01, 4.77, 39.49], [-4.66, 3.33, 39.51], [-2.03, 1.91, 39.5], [-7.22, 1.9, 39.49], [-9.87, 0.47, 39.51], [-7.23, 4.78, 39.5], [-9.84, 3.34, 39.49], [-4.63, 0.47, 39.49], [-8.96, 4.78, 38.32], [-1.15, 3.34, 38.32], [-8.96, 1.91, 38.32], [-3.76, 1.91, 38.32], [-6.36, 0.47, 38.32], [-3.76, 4.77, 38.32], [-2.88, 3.34, 37.15], [-8.09, 0.48, 37.15], [-0.29, 1.91, 37.14], [-8.06, 3.35, 37.13], [-0.28, 4.77, 37.14], [-5.5, 4.78, 37.14], [-2.85, 0.48, 37.13], [-5.49, 1.9, 37.14], [-6.37, 3.34, 36.55], [-1.16, 0.47, 36.55], [-9.83, 3.34, 35.96], [-4.63, 0.47, 35.96], [-2.88, 3.34, 35.36], [-8.09, 0.48, 35.36], [-8.96, 4.77, 34.77], [-1.19, 3.33, 34.78], [-8.97, 1.91, 34.77], [-3.75, 1.9, 34.77], [-6.4, 0.47, 34.78], [-3.76, 4.78, 34.77], [-6.37, 3.34, 34.76], [-1.16, 0.47, 34.76], [-5.51, 4.77, 33.55], [-8.08, 3.33, 33.56], [-5.52, 1.93, 33.57], [-0.3, 1.87, 33.61], [-2.88, 0.47, 33.6], [-0.3, 4.79, 33.62], [-9.87, 3.33, 32.54], [-4.6, 0.51, 32.48], [-7.23, 1.91, 32.32], [-4.63, 3.35, 32.38], [-7.23, 4.76, 32.31], [-2.01, 4.76, 32.44], [-9.8, 0.46, 32.33], [-2.0, 1.87, 32.41], [-2.91, 3.32, 31.88], [-8.1, 0.47, 31.75], [-6.43, 3.4, 30.91], [-1.19, 0.35, 31.11], [-10.05, 3.35, 30.82], [-4.6, 0.64, 30.73], [-5.47, 5.0, 29.96], [-8.43, 3.24, 30.04], [-5.5, 1.92, 29.94], [-0.34, 1.91, 29.98], [-2.98, 0.47, 30.01], [-0.32, 4.71, 30.01], [-2.87, 3.27, 30.16], [-8.07, 0.43, 29.94], [-2.08, 1.91, 29.04], [-9.05, 1.75, 28.96], [-6.38, 0.6, 28.75]], "largest_force_eV_per_A": 0.057}, "notes_on_the_results": {"warnings": ["CaNb₂O₆'s bare levels, and so the dipole, are those of its partly filled plane, and may be far from a real surface's. So may the line-up, where the crystals hardly bond.", "Mg₂GeO₄'s bare levels, and so the dipole, are those of its partly filled plane, and may be far from a real surface's. So may the line-up, where the crystals hardly bond.", "The joined cell has rearranged, moving an atom of Mg in Mg₂GeO₄ by 1.8 Å, and another search could end elsewhere.", "Alone, the slab of Mg₂GeO₄ has rearranged, moving an atom of Mg by 2.4 Å. Its bare levels are that slab's, and the work is measured against it."]}, "run_times": ["structure search with the learned potential PET-MAD and D3 (220 atoms): 1,254 s on 16 vCPUs (AMD EPYC).", "r²SCAN+rVV10 potentials and edges of a bulk crystal in our DFT code, 2 runs (14 to 36 atoms): 4 to 12 s each on 16 vCPUs (AMD EPYC).", "HSE06 band edges of a bulk crystal in our DFT code (36 atoms): 21 s on 60 vCPUs (AMD EPYC).", "HSE06 band edges of a bulk crystal in our DFT code (14 atoms): 12 s on 16 vCPUs (AMD EPYC).", "r²SCAN+rVV10 relaxation of a slab in our DFT code, 3 runs (108 to 220 atoms): 85 to 1,057 s each on 16 vCPUs (AMD EPYC).", "r²SCAN+rVV10 single point of a slab in our DFT code, 3 runs (108 to 220 atoms): 60 to 256 s each on 16 vCPUs (AMD EPYC)."]}